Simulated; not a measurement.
{"series": "On fluorinated bixbyite In₂O₃(111), with 3.4 F per nm², one In atom takes one PEt₃ after another", "what_changes": "their number", "about": "These values are gathered from the members' own records, and the series may have further members that aren't given here. A pair of members is compared in the methods that have both. The methods disagree on it if two put it in opposite orders, each by more than any stated margin, and it's otherwise too close to tell if one is within that margin. Signs are counted likewise. A percentage is null where the mean size is within the margin. Agreement between methods doesn't show that they're right.", "quantities": [{"quantity": "the energy of the whole removal from this site, in eV", "methods_and_checks": ["A model of a step in thermal atomic layer etching. Materials and reagents are varied systematically, so this pair needn't be a known or workable etch. Each value is the energy of its equation's right side less the left, so a large positive one is a very unfavourable step. What isn't in square brackets is a gas. Each gas is the one written molecule, though some would condense or form dimers, as those of Al and Ga do strongly. Plane-wave PAW DFT, with no zero-point terms. Learned potentials proposed the structures, r²SCAN+rVV10 converged them, and any other method is a single point on those. RPBE has no dispersion term, so can put a state that dispersion binds, as it does a large adsorbed molecule, far too high. This sort of step hasn't been checked against measurements on surfaces. With two or more ligands on the atom, one search alone can miss a far lower form. "], "members": [{"member": "1", "note": "[surface] + PEt₃ → [vacancy] + InF₃(PEt₃).", "r²SCAN+rVV10": 4.7, "HSE06-D3(BJ)": 4.25, "rev-vdW-DF2": 3.8, "RPBE": 2.49, "ωB97M-V": 4.85}, {"member": "2", "note": "[surface] + 2 PEt₃ → [vacancy] + InF₃(PEt₃)₂.", "r²SCAN+rVV10": 3.5, "HSE06-D3(BJ)": 3.14, "rev-vdW-DF2": 2.75, "RPBE": 1.95, "ωB97M-V": 3.74}], "agreement": {"margin": 0.03, "all methods but RPBE": {"on_each_member's_sign": {"agree": 2, "disagree": 0}, "on_each_pair's_order": {"agree": 1, "disagree": 0}}, "all methods": {"on_each_member's_sign": {"agree": 2, "disagree": 0}, "on_each_pair's_order": {"agree": 1, "disagree": 0}}, "HSE06-D3(BJ) against r²SCAN+rVV10": {"on_each_member's_sign": {"agree": 2, "disagree": 0}, "on_each_pair's_order": {"agree": 1, "disagree": 0}, "mean_difference": -0.405, "mean_absolute_difference_as_percent_of_the_mean_size": 9.9, "mean_absolute_difference_in_changes_between_members_as_percent_of_their_mean_size": 7.5}, "rev-vdW-DF2 against r²SCAN+rVV10": {"on_each_member's_sign": {"agree": 2, "disagree": 0}, "on_each_pair's_order": {"agree": 1, "disagree": 0}, "mean_difference": -0.825, "mean_absolute_difference_as_percent_of_the_mean_size": 20.1, "mean_absolute_difference_in_changes_between_members_as_percent_of_their_mean_size": 12.5}, "ωB97M-V against r²SCAN+rVV10": {"on_each_member's_sign": {"agree": 2, "disagree": 0}, "on_each_pair's_order": {"agree": 1, "disagree": 0}, "mean_difference": 0.195, "mean_absolute_difference_as_percent_of_the_mean_size": 4.8, "mean_absolute_difference_in_changes_between_members_as_percent_of_their_mean_size": 7.5}, "RPBE against r²SCAN+rVV10": {"on_each_member's_sign": {"agree": 2, "disagree": 0}, "on_each_pair's_order": {"agree": 1, "disagree": 0}, "mean_difference": -1.88, "mean_absolute_difference_as_percent_of_the_mean_size": 45.9, "mean_absolute_difference_in_changes_between_members_as_percent_of_their_mean_size": 55.0}}}]}